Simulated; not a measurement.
{"material": "I4/mmm MoSi₂(110) on Pnma Sb₂S₃(100)", "family": "metals on semiconductors and insulators", "design": {"substrate": "Sb2S3", "film": "MoSi2", "fit": 1}, "method": "One abrupt interface between two stoichiometric slabs in vacuum, at 0 K, with the film strained to the substrate. Indices are on the axes of each space group's standard setting. Each crystal was relaxed beforehand in r²SCAN+rVV10 in VASP. The learned potential PET-MAD ranked its faces and endings, and with D3 chose the arrangement, and but for magnetic metals and some other magnets set the film's thinning and inner displacements and each slab's far face, which DFT holds as they are. r²SCAN+rVV10 in our DFT code (PAW, 480 eV, dipole correction) relaxed up to 6 Å on each side of the interface, and the same atoms of each slab alone, for up to three pairs of endings. The values are those of the pair with the highest work of separation less the cost of its two cuts, which is the potential's less what the bare slabs gain in DFT. Band edges are those of the unstrained bulk crystals in HSE06, plus any spin–orbit shift from r²SCAN in VASP, lined up by the atoms' potentials in each slab's middle, and followed to the interface along any field there.", "check_against_measurements": {"summary": "The barriers were compared with published measurements on 249 pairs, whatever face was measured and with a pair's two barriers related by its measured gap, and were 0.45 eV off for electrons and 0.53 for holes (root mean square), with the largest misses on wide gaps. Their differences between two substrates under one metal beat predicting none, though for electrons only narrowly without the gaps of over 5 eV, but those between two metals on one substrate didn't: they were 0.44 eV off against 0.38, though 70% of those measured at 0.2 eV or more had the right sign. The works were compared with those of 62 pairs, mostly from liquid drops on ceramics or glass and then raised by 28% (the median by which the solid metals' calculated surface energies exceed their liquids' measured surface tensions), and were 0.76 J/m² too high on average, most of all on nitrides, SiC and diamond, and their differences were worse than predicting none (1.04 against 0.54 J/m²). The dipole is unchecked. Where two metals' barriers were calculated to differ by 0.65 eV or more, the measured difference was typically a third of that, so a ranking of metals is the calculation's, and may not hold in real contacts. The 25 electron barriers that were calculated at 0.6 eV or less, with 1.5 eV or more for holes, were 0.5 eV too low on average. About a fifth of the library was added after this comparison: most of its magnets, ordered alloys and semimetals, every crystal of over 24 atoms, and those with Pr, Nd or a noble gas. Eleven electron barriers with those metals, seven of them Cr's, were then 0.77 eV off, or 0.43 without Cr on BN, which was 2.2 eV too low. Three more were stopped unfinished.", "properties": {"electron barrier": {"bar": "missed, with an error in a change of substrate of 0.63 eV, against a bar of 0.40 and 1.31 for predicting no change", "least_change_taken_as_resolved": "0.65 eV"}, "hole barrier": {"bar": "missed, with an error in a change of substrate of 0.80 eV, against a bar of 0.40 and 1.71 for predicting no change", "least_change_taken_as_resolved": "0.8 eV"}}, "failed": {"a barrier's change between two metals on one substrate": "an error of 0.44 eV, against a bar of 0.40 and 0.38 for predicting no change", "work of separation": "an error in a change of 1.04 J/m², against a bar of 0.45 and 0.54 for predicting no change"}}, "known_limit": "Against measurements of liquid metals on crystals with a gap, this method's works of separation did worse than predicting no change. They are those of ideal, clean faces, and can be many times the measured ones, above all on diamond, SiC and nitrides.", "warnings": ["Nothing tests how far the two crystals would react in time, or whether this interface could be grown. Other faces, endings or oxygen contents can give very different values."], "caution": "Some of these results are doubtful; see the notes after them.", "substrate": {"formula": "Sb2S3", "space_group": "Pnma", "lattice_lengths_A": [11.443, 3.839, 11.22], "face": "(100)", "cells_in_the_ending": 1, "outer_planes_before_relaxing": "S, SbS at 0.8 Å, SbS at 1.9 Å, SbS at 2.8 Å", "on_the_relaxed_bare_face": "each element's outermost atom lies at a depth of 0.0 Å for S and 0.7 Å for Sb", "hse06_gap_eV": 1.78, "r2scan_rvv10_gap_without_spin_orbit_coupling_eV": 1.47, "spin_orbit_coupling_included": true, "bare_ionisation_energy_eV": 5.78, "bare_electron_affinity_eV": 4.0}, "film": {"formula": "MoSi2", "space_group": "I4/mmm", "lattice_lengths_A": [3.198, 3.198, 7.817], "face": "(110)", "cells_in_the_ending": 1, "outer_planes_before_relaxing": "MoSi₂, MoSi₂ at 2.3 Å", "on_the_relaxed_bare_face": "each element's outermost atom lies at a depth of 0.0 Å for Si and 0.1 Å for Mo", "note": "The lattice lengths are the unstrained crystal's, and the bare levels the strained film's.", "bare_work_function_eV": 4.15}, "fit": "5 cells of MoSi₂(110) on 2 of Sb₂S₃(100), with [001] along [010], in 86.1 Å² and 170 atoms; the film is strained by −0.8% and −1.8% in the plane and +0.5% along its normal", "values": {"electron_barrier_eV": 0.7, "hole_barrier_eV": 1.08, "work_of_separation_J_per_m2": 1.07, "shortest_distance_across_A": 2.22, "interface_dipole_eV": -0.55}, "standard_errors": {}, "definitions": {"electron_barrier_eV": "The substrate's conduction edge less the Fermi level.", "hole_barrier_eV": "The Fermi level less the substrate's valence edge.", "work_of_separation_J_per_m2": "The energy to part the interface into two relaxed slabs, with the film still strained.", "shortest_distance_across_A": "The shortest distance between an atom of the substrate and one of the film.", "interface_dipole_eV": "How far joining raises the film's levels against the substrate's, from where a common vacuum level puts them."}, "search": ["the learned potential PET-MAD, with D3's dispersion, relaxed 32 placings, and has a work of separation of 1.16 J/m² for this one", "Sb₂S₃ ends, before relaxing and in one cell of its face, in S, SbS at 0.8 Å, SbS at 1.9 Å, SbS at 2.8 Å", "MoSi₂ ends, before relaxing and in one cell of its face, in MoSi₂, MoSi₂ at 2.3 Å"], "other_endings": [], "bonding": "shortest distance across 2.22 Å (Si–S, the film's atom first); contacts within 1.17 times their covalent radii and 0.7 Å of both atoms' shortest: Si–S 3.5 per nm² at 2.22–2.26 Å, Mo–S 5.8 per nm² at 2.49–2.87 Å, Mo–Sb 1.2 per nm² at 2.71 Å", "structure": {"cell_A": [[-7.678, 0.0, 0.0], [-3.839, -11.22, 0.0], [0.0, 0.0, 50.4]], "symbols": "S Sb S S Sb Sb S S Sb S S Sb S S Sb Sb S S Sb S S Sb S S Sb Sb S S Sb S S Sb S S Sb Sb S S Sb S S Sb S S Sb Sb S S Sb S S Sb S S Sb Sb S S Sb S S Sb S S Sb Sb S S Sb S S Sb S S Sb Sb S S Sb S Mo Si Si Mo Si Si Mo Si Si Mo Si Si Mo Si Si Mo Si Si Mo Si Si Mo Si Si Mo Si Si Mo Si Si Mo Si Si Mo Si Si Mo Si Si Mo Si Si Mo Si Si Mo Si Si Mo Si Si Mo Si Si Mo Si Si Mo Si Si Mo Si Si Mo Si Si Mo Si Si Mo Si Si Mo Si Si Mo Si Si Mo Si Si Mo Si Si Mo Si Si Mo Si Si", "substrate_atoms": 80, "positions_from_the_learned_potential_A": [[-6.73, -9.14, 7.46], [-4.81, -10.79, 8.15], [-4.81, -6.27, 8.2], [-6.72, -1.45, 9.27], [-6.73, -7.39, 9.38], [-4.8, -3.62, 10.13], [-4.8, -9.91, 10.42], [-6.72, -4.97, 11.17], [-6.73, -0.42, 11.51], [-4.8, -2.2, 12.18], [-6.72, -7.75, 13.19], [-4.8, -6.0, 13.84], [-4.8, -10.54, 14.11], [-6.72, -4.24, 14.96], [-6.72, -9.27, 15.2], [-4.8, -1.95, 15.86], [-4.8, -6.98, 16.1], [-6.72, -0.68, 16.95], [-6.72, -5.22, 17.22], [-4.8, -3.47, 17.88], [-6.72, -9.08, 18.91], [-4.8, -10.83, 19.56], [-4.8, -6.29, 19.83], [-6.72, -1.37, 20.68], [-6.72, -7.56, 20.93], [-4.8, -3.66, 21.58], [-4.8, -9.85, 21.83], [-6.72, -4.93, 22.67], [-6.72, -0.39, 22.95], [-4.8, -2.14, 23.6], [-6.57, -7.93, 24.6], [-4.72, -5.88, 25.29], [-4.44, -11.0, 26.04], [-6.92, -4.18, 26.38], [-6.78, -8.86, 26.76], [-4.6, -1.0, 27.57], [-4.95, -6.92, 27.68], [-9.77, -10.71, 29.17], [-6.77, -5.33, 28.56], [-5.05, -3.72, 29.36], [-10.57, -9.14, 7.46], [-8.65, -10.79, 8.15], [-8.65, -6.27, 8.2], [-2.88, -1.45, 9.27], [-2.89, -7.39, 9.38], [-8.64, -3.62, 10.13], [-8.64, -9.91, 10.42], [-2.88, -4.97, 11.17], [-2.89, -0.42, 11.51], [-0.97, -2.2, 12.18], [-2.88, -7.75, 13.19], [-8.64, -6.0, 13.84], [-8.64, -10.54, 14.11], [-2.88, -4.24, 14.96], [-10.56, -9.27, 15.2], [-0.96, -1.95, 15.86], [-8.64, -6.98, 16.1], [-2.88, -0.68, 16.95], [-2.88, -5.22, 17.22], [-8.64, -3.47, 17.88], [-10.56, -9.08, 18.91], [-8.64, -10.83, 19.56], [-8.64, -6.29, 19.83], [-2.88, -1.37, 20.68], [-2.88, -7.56, 20.93], [-8.64, -3.66, 21.58], [-8.64, -9.85, 21.83], [-2.88, -4.93, 22.67], [-2.88, -0.39, 22.95], [-0.96, -2.14, 23.6], [-3.02, -7.76, 24.6], [-8.73, -5.74, 25.28], [-8.67, -10.46, 25.77], [-2.85, -4.36, 26.27], [-10.6, -9.04, 26.69], [-7.43, -1.22, 27.86], [-8.61, -7.19, 27.43], [-5.91, -10.62, 29.99], [-2.77, -5.25, 29.22], [-1.54, -3.02, 29.63], [-5.92, -10.61, 42.86], [-8.5, -10.61, 42.94], [-11.01, -10.61, 42.94], [-2.08, -1.64, 40.66], [-4.64, -10.61, 40.7], [-7.19, -10.61, 40.7], [-5.92, -10.61, 38.42], [-8.48, -10.61, 38.42], [-11.03, -10.61, 38.42], [-2.08, -1.63, 36.16], [-4.65, -10.61, 36.18], [-7.18, -10.61, 36.18], [-5.92, -10.61, 33.9], [-8.5, -10.61, 33.95], [-11.01, -10.61, 33.95], [-2.09, -1.62, 31.64], [-4.54, -10.6, 31.74], [-7.29, -10.6, 31.74], [-9.75, -8.37, 42.86], [-4.66, -8.37, 42.94], [-7.17, -8.36, 42.94], [-9.75, -10.61, 40.66], [-8.48, -8.37, 40.7], [-3.35, -8.37, 40.7], [-9.75, -8.37, 38.42], [-4.64, -8.37, 38.42], [-7.19, -8.37, 38.42], [-9.76, -10.61, 36.17], [-8.48, -8.36, 36.16], [-3.35, -8.37, 36.16], [-9.76, -8.38, 33.9], [-4.65, -8.36, 33.86], [-7.2, -8.36, 33.86], [-9.75, -10.63, 31.63], [-8.52, -8.33, 31.56], [-3.33, -8.35, 31.57], [-5.92, -6.12, 42.86], [-8.5, -6.12, 42.94], [-3.33, -6.12, 42.94], [-5.92, -8.37, 40.66], [-4.64, -6.12, 40.7], [-7.19, -6.12, 40.7], [-5.92, -6.12, 38.42], [-8.48, -6.13, 38.42], [-3.35, -6.12, 38.42], [-5.92, -8.37, 36.16], [-4.65, -6.13, 36.18], [-7.19, -6.13, 36.18], [-5.93, -6.12, 33.94], [-8.48, -6.12, 33.91], [-3.36, -6.12, 33.92], [-5.92, -8.4, 31.69], [-4.68, -6.19, 31.7], [-7.17, -6.16, 31.63], [-2.08, -3.88, 42.86], [-4.66, -3.88, 42.94], [-7.17, -3.88, 42.94], [-9.75, -6.12, 40.66], [-8.48, -3.88, 40.7], [-3.35, -3.88, 40.7], [-2.08, -3.88, 38.42], [-4.64, -3.88, 38.42], [-7.19, -3.88, 38.42], [-9.76, -6.13, 36.17], [-8.48, -3.88, 36.18], [-3.34, -3.88, 36.17], [-2.06, -3.88, 33.92], [-4.66, -3.89, 33.94], [-7.2, -3.88, 33.92], [-2.12, -6.12, 31.72], [-8.41, -3.93, 31.54], [-3.36, -3.87, 31.82], [-5.92, -1.63, 42.86], [-0.82, -1.64, 42.94], [-3.33, -1.63, 42.94], [-5.92, -3.88, 40.66], [-4.64, -1.64, 40.7], [-7.19, -1.64, 40.7], [-5.92, -1.64, 38.42], [-0.8, -1.64, 38.42], [-3.35, -1.63, 38.42], [-5.92, -3.88, 36.18], [-4.64, -1.64, 36.18], [-7.19, -1.64, 36.17], [-5.92, -1.63, 33.92], [-0.81, -1.64, 33.86], [-3.34, -1.64, 33.88], [-5.87, -3.87, 31.72], [-4.64, -1.64, 31.68], [-7.14, -1.66, 31.67]], "relaxed_positions_A": [[-6.73, -9.14, 7.46], [-4.81, -10.79, 8.15], [-4.81, -6.27, 8.2], [-6.72, -1.45, 9.27], [-6.73, -7.39, 9.38], [-4.8, -3.62, 10.13], [-4.8, -9.91, 10.42], [-6.72, -4.97, 11.17], [-6.73, -0.42, 11.51], [-4.8, -2.2, 12.18], [-6.72, -7.75, 13.19], [-4.8, -6.0, 13.84], [-4.8, -10.54, 14.11], [-6.72, -4.24, 14.96], [-6.72, -9.27, 15.2], [-4.8, -1.95, 15.86], [-4.8, -6.98, 16.1], [-6.72, -0.68, 16.95], [-6.72, -5.22, 17.22], [-4.8, -3.47, 17.88], [-6.72, -9.08, 18.91], [-4.8, -10.83, 19.56], [-4.8, -6.29, 19.83], [-6.72, -1.37, 20.68], [-6.72, -7.56, 20.93], [-4.8, -3.66, 21.58], [-4.8, -9.85, 21.83], [-6.72, -4.93, 22.67], [-6.72, -0.39, 22.95], [-4.8, -2.14, 23.6], [-6.56, -7.93, 24.56], [-4.69, -5.87, 25.29], [-4.42, -11.06, 26.01], [-6.89, -4.21, 26.35], [-6.76, -8.87, 26.71], [-4.51, -1.04, 27.54], [-4.92, -6.92, 27.66], [-9.73, -10.81, 29.13], [-6.71, -5.32, 28.56], [-4.99, -3.74, 29.37], [-10.57, -9.14, 7.46], [-8.65, -10.79, 8.15], [-8.65, -6.27, 8.2], [-2.88, -1.45, 9.27], [-2.89, -7.39, 9.38], [-8.64, -3.62, 10.13], [-8.64, -9.91, 10.42], [-2.88, -4.97, 11.17], [-2.89, -0.42, 11.51], [-0.97, -2.2, 12.18], [-2.88, -7.75, 13.19], [-8.64, -6.0, 13.84], [-8.64, -10.54, 14.11], [-2.88, -4.24, 14.96], [-10.56, -9.27, 15.2], [-0.96, -1.95, 15.86], [-8.64, -6.98, 16.1], [-2.88, -0.68, 16.95], [-2.88, -5.22, 17.22], [-8.64, -3.47, 17.88], [-10.56, -9.08, 18.91], [-8.64, -10.83, 19.56], [-8.64, -6.29, 19.83], [-2.88, -1.37, 20.68], [-2.88, -7.56, 20.93], [-8.64, -3.66, 21.58], [-8.64, -9.85, 21.83], [-2.88, -4.93, 22.67], [-2.88, -0.39, 22.95], [-0.96, -2.14, 23.6], [-3.01, -7.77, 24.6], [-8.72, -5.78, 25.28], [-8.65, -10.49, 25.74], [-2.82, -4.36, 26.23], [-10.59, -9.08, 26.69], [-7.34, -1.32, 27.75], [-8.58, -7.24, 27.43], [-5.91, -10.52, 29.97], [-2.65, -5.24, 29.23], [-1.55, -2.95, 29.64], [-5.93, -10.6, 42.91], [-8.51, -10.6, 42.99], [-11.02, -10.6, 42.99], [-2.09, -1.62, 40.71], [-4.66, -10.6, 40.75], [-7.2, -10.6, 40.75], [-5.93, -10.6, 38.47], [-8.49, -10.6, 38.47], [-11.04, -10.6, 38.47], [-2.09, -1.62, 36.21], [-4.66, -10.6, 36.2], [-7.19, -10.6, 36.2], [-5.92, -10.6, 33.91], [-8.5, -10.59, 33.95], [-11.02, -10.6, 33.95], [-2.09, -1.62, 31.67], [-4.54, -10.58, 31.72], [-7.29, -10.6, 31.73], [-9.77, -8.35, 42.91], [-4.67, -8.35, 42.99], [-7.19, -8.35, 42.99], [-9.77, -10.6, 40.71], [-8.49, -8.35, 40.75], [-3.36, -8.35, 40.75], [-9.77, -8.36, 38.47], [-4.66, -8.36, 38.47], [-7.2, -8.35, 38.47], [-9.77, -10.6, 36.21], [-8.5, -8.35, 36.19], [-3.36, -8.35, 36.19], [-9.77, -8.37, 33.94], [-4.66, -8.34, 33.89], [-7.2, -8.34, 33.89], [-9.75, -10.63, 31.68], [-8.52, -8.32, 31.6], [-3.33, -8.35, 31.6], [-5.93, -6.11, 42.91], [-8.51, -6.11, 42.99], [-3.35, -6.11, 42.99], [-5.93, -8.36, 40.71], [-4.66, -6.11, 40.75], [-7.2, -6.11, 40.75], [-5.93, -6.11, 38.47], [-8.49, -6.11, 38.47], [-3.36, -6.11, 38.47], [-5.93, -8.36, 36.2], [-4.66, -6.11, 36.21], [-7.2, -6.11, 36.21], [-5.94, -6.1, 33.97], [-8.5, -6.11, 33.92], [-3.37, -6.12, 33.93], [-5.93, -8.38, 31.72], [-4.7, -6.17, 31.72], [-7.2, -6.15, 31.61], [-2.09, -3.86, 42.91], [-4.67, -3.87, 42.99], [-7.19, -3.86, 42.99], [-9.77, -6.11, 40.71], [-8.49, -3.87, 40.75], [-3.36, -3.87, 40.75], [-2.09, -3.87, 38.47], [-4.66, -3.87, 38.47], [-7.2, -3.86, 38.47], [-9.77, -6.11, 36.21], [-8.5, -3.87, 36.21], [-3.35, -3.87, 36.2], [-2.08, -3.87, 33.97], [-4.67, -3.87, 33.96], [-7.21, -3.86, 33.94], [-2.14, -6.09, 31.74], [-8.42, -3.91, 31.52], [-3.37, -3.88, 31.82], [-5.93, -1.62, 42.91], [-0.83, -1.62, 42.99], [-3.35, -1.62, 42.99], [-5.93, -3.87, 40.71], [-4.66, -1.62, 40.75], [-7.2, -1.62, 40.75], [-5.93, -1.62, 38.47], [-0.82, -1.62, 38.47], [-3.36, -1.62, 38.47], [-5.93, -3.86, 36.22], [-4.65, -1.62, 36.21], [-7.2, -1.62, 36.2], [-5.92, -1.62, 33.95], [-0.83, -1.63, 33.9], [-3.34, -1.63, 33.91], [-5.88, -3.87, 31.75], [-4.64, -1.63, 31.69], [-7.16, -1.65, 31.7]], "largest_force_eV_per_A": 0.057}, "notes_on_the_results": {"warnings": ["The joined cell has rearranged, moving an atom of S in Sb₂S₃ by 2.2 Å, and another search could end elsewhere.", "The crystals have begun to react or mix, and the values include that. These atoms have lost at least half of their shortest bonds to their own crystal, and are bonded to the other: 1 S of Sb₂S₃ (from Sb to Si)."]}, "run_times": ["structure search with the learned potential PET-MAD and D3 (170 atoms): 406 s on 16 vCPUs (AMD EPYC).", "r²SCAN+rVV10 potentials and edges of a bulk crystal in our DFT code (20 atoms): 6 s on 16 vCPUs (AMD EPYC).", "HSE06 band edges of a bulk crystal in our DFT code (20 atoms): 18 s on 16 vCPUs (AMD EPYC).", "r²SCAN+rVV10 relaxation of a slab in our DFT code, 3 runs (80 to 170 atoms): 45 to 397 s each on 16 vCPUs (AMD EPYC, Intel Xeon).", "r²SCAN+rVV10 single point of a slab in our DFT code (170 atoms): 511 s on 60 vCPUs (Intel Xeon).", "r²SCAN+rVV10 single point of a slab in our DFT code, 2 runs (80 to 90 atoms): 81 to 212 s each on 16 vCPUs (Intel Xeon)."]}